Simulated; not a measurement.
{"property": "ideal shear strength", "host": "IrSi", "host_structure": "MnP-type", "load": "shear on (1 0 1) along [0 1 0]", "series": ["Ideal strengths of MnP-type IrSi", "The ideal strength of MnP-type crystals in shear on (1 0 1) along [0 1 0]"], "definition": "The crystal's (1 0 1) planes, whose normal is z, are sheared evenly towards [0 1 0], which is x, with its atoms and the other five stresses relaxed. The ideal strength is the first peak of the true stress against the engineering strain, along a path that keeps the cell's periodicity and the symmetry that the load leaves. It is an upper bound for a crystal with no defects, and real ones usually fail far below it.", "method": "r²SCAN, PBEsol and RPBE each relaxed the crystal and followed its own path, in VASP 6.6.1 (a patched build), in a cell of 8 atoms with 864 k-points and Methfessel–Paxton smearing of 0.2 eV. All values are from plane waves to 600 eV and the PAW datasets Ir_sv_GW and Si. Stresses were corrected for the basis's Pulay stress. An optimiser of ours relaxed whatever the load's symmetry leaves free, until what was left should change the stress by about 1% or 0.02 GPa, though a point, even the peak, can be some 6% high where the crystal is about to give way. The highest point was then nudged, within that symmetry, and relaxed again more tightly. A fall of under 2% or 0.12 GPa isn't counted as a peak. The peak is the highest calculated point, so its strain can be off by half a step, and its stress can be about 2% low. The runs had no spin, and at the highest stress a start from parallel moments found no lower state. r²SCAN's path was tested near its highest stress, and further back if it was unstable there. The test took the phonons by finite displacements (Phonopy), at Γ alone, and long waves in every direction from the elastic constants under that stress. It misses instabilities at other wavevectors, and any that has healed by that strain. Wavevectors are in the conventional cell's reciprocal vectors. There is no spin–orbit coupling, zero-point motion or temperature.", "known_errors": "On the cases calculated so far, the main method missed its check against published measurements, most of them taken from abstracts or at second hand: a crystal's lowest limit in shear differed from the stress at an indenter's first pop-in by 38% (1.9 GPa) at the median of 22 crystals, and was the higher in 12, and the order was right in 83% of the pairs whose measurements differ by over 30%. In a sample of cases, a finer k-mesh with less smearing moved most peaks by under 1%, but several metals' by up to 7%. Where a curve pauses, the mesh can also decide whether that pause counts as the first peak, and so change the value severalfold. Single points in a second code, our DFT code, on the same structures gave most peak stresses within 2%, and all over 1 GPa within 6%. A metal's first slope is less certain than its peak. ", "peak_stress_GPa": {"r2SCAN": 11.3, "PBEsol": 11.9, "RPBE": 10.4}, "agreement": "The methods span 1.5 GPa, or 13% of their mean size.", "strain_at_the_peak_percent": {"r2SCAN": 17.5, "PBEsol": 15.8, "RPBE": 19.6}, "how_the_path_ends": {"r2SCAN, PBEsol and RPBE": "The stress passes through a smooth peak."}, "earlier_instability": "In r²SCAN the path becomes unstable at about 16.8% strain and 11.2 GPa, which is 99% of its highest stress, by a long elastic wave that runs along about (-1, -0.1, 0.1) in x, y and z and moves the atoms along (-0.4, 0.5, -0.8). Beyond that the crystal would leave this path. It may fail there, or turn into a less symmetric form that carries more, which wasn't followed.", "peak_stress_over_modulus_under_this_load_r2SCAN": 0.098, "unstrained_crystal": {"space_group": "Pnma (62)", "conventional_cell_to_which_the_indices_refer": {"r2SCAN": {"a_ang": 5.541, "b_ang": 3.25, "c_ang": 6.27}, "PBEsol": {"a_ang": 5.533, "b_ang": 3.225, "c_ang": 6.274}, "RPBE": {"a_ang": 5.593, "b_ang": 3.288, "c_ang": 6.333}}, "modulus_under_this_load_from_the_elastic_constants_r2SCAN_GPa": 114, "the_same_from_a_parabola_through_the_path's_first_three_points_r2SCAN_GPa": 115, "structure_r2SCAN": {"cell_ang": [[0.0, -3.669, 4.152], [3.25, 0.0, 0.0], [0.0, 4.699, 4.152]], "atoms_ang": ["Ir 0.813 0.960 0.859", "Ir 2.438 1.485 4.999", "Ir 2.438 0.070 7.445", "Ir 0.813 -0.456 3.305", "Si 0.813 1.980 3.092", "Si 2.438 -0.872 1.584", "Si 2.438 -0.950 5.213", "Si 0.813 1.902 6.720"]}}, "path_r2SCAN": {"columns": ["strain_percent", "stress_GPa", "energy_meV_per_atom", "volume_change_percent", "strain_along_z_percent", "the_Ir–Si_bond_that_stretches_most_ang"], "rows": ["0.0 | 0.0 | 0.0 | 0.0 | 0.0 | 2.554", "1.4 | 1.6 | 1.0 | 0.0 | 0.0 | 2.575", "3.5 | 3.93 | 6.1 | 0.1 | 0.1 | 2.613", "7.0 | 7.38 | 23.8 | 0.3 | 0.5 | 2.698", "10.5 | 9.71 | 50.8 | 0.8 | 1.2 | 2.829", "14.0 | 10.8 | 82.6 | 1.5 | 1.9 | 2.991", "17.5 | 11.3 | 115.7 | 2.5 | 2.3 | 3.153", "21.0 | 11.0 | 147.1 | 3.7 | 2.2 | 3.322"]}, "tests_of_stability_r2SCAN": {"columns": ["strain_percent", "lowest_phonon", "stiffness_of_the_softest_long_wave_GPa"], "rows": ["10.5 | 2.34 THz at Γ | 29.4", "14.0 | 2.41 THz at Γ | 11.6", "17.5 | 2.42 THz at Γ | -3.0"]}, "path_PBEsol_strain_percent_and_stress_GPa": "0.0 0.0; 1.4 1.63; 3.5 4.03; 7.0 7.7; 10.5 10.4; 14.0 11.6; 15.8 11.9; 17.5 11.7; 21.0 8.16", "path_RPBE_strain_percent_and_stress_GPa": "0.0 0.0; 1.4 1.4; 3.5 3.45; 7.0 6.48; 10.5 8.55; 14.0 9.6; 17.5 10.2; 19.6 10.4; 21.0 10.3; 21.4 10.2; 21.9 7.5; 22.8 6.69; 24.5 4.85", "at_the_highest_stress_r2SCAN": {"space_group": "P-1 (2)", "stresses_xx_yy_zz_yz_xz_xy_GPa_tension_positive": [0.0, 0.01, -0.01, -0.01, 11.3, 0.0], "bonds_in_the_cell_with_their_lengths_unstrained_and_here_ang": ["2 Ir–Si: 2.55 to 3.15", "2 Ir–Si: 2.55 to 2.86", "2 Ir–Ir: 2.83 to 2.89", "2 Ir–Si: 2.45 to 2.50", "2 Si–Si: 2.70 to 2.75", "2 Ir–Ir: 2.83 to 2.87", "2 Ir–Si: 2.40 to 2.42", "7 more sets", "2 Ir–Si: 2.55 to 2.46", "2 Ir–Si: 2.55 to 2.43", "1 Si–Si: 2.70 to 2.50"], "structure": {"cell_ang": [[0.917, -3.633, 4.248], [3.252, 0.0, 0.0], [0.483, 4.745, 4.248]], "atoms_ang": ["Ir 0.892 1.047 0.793", "Ir 3.401 1.493 5.233", "Ir 3.760 0.065 7.702", "Ir 1.250 -0.381 3.263", "Si 1.153 2.005 3.083", "Si 2.843 -0.879 1.610", "Si 3.499 -0.894 5.412", "Si 1.809 1.990 6.886"]}}, "run_times": ["r²SCAN relaxation of the crystal, in VASP (8 atoms): 1,278 s on 32 vCPUs (AMD EPYC).", "r²SCAN relaxations along the path, in VASP, 4 runs (8 atoms): 1,333 to 1,786 s each on 32 vCPUs (AMD EPYC, Intel Xeon).", "r²SCAN single point at the peak, and a trial of moments, in VASP (8 atoms): 774 s on 32 vCPUs (Intel Xeon).", "r²SCAN phonons and stiffness of the unstrained crystal, in VASP (32 atoms): 8,382 s on 32 vCPUs (AMD EPYC).", "r²SCAN phonons and stiffness of the strained crystal, in VASP, 3 runs (8 atoms): 3,999 to 6,877 s each on 32 vCPUs (AMD EPYC, Intel Xeon).", "PBEsol relaxation of the crystal, in VASP (8 atoms): 227 s on 32 vCPUs (AMD EPYC).", "PBEsol relaxations along the path, in VASP, 2 runs (8 atoms): 923 to 1,322 s each on 32 vCPUs (AMD EPYC).", "RPBE relaxation of the crystal, in VASP (8 atoms): 196 s on 32 vCPUs (AMD EPYC).", "RPBE relaxations along the path, in VASP, 3 runs (8 atoms): 1,351 to 1,743 s each on 32 vCPUs (AMD EPYC)."]}